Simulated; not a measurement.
{"property": "nucleation of a metal on a surface: a small cluster, flat against heaped", "metal": "Au", "atoms": 2, "substrate": "TiN(111), with a full layer of F in the places of the next N", "series": ["Au clusters on TiN(111), with a full layer of F in the places of the next N, by the number of atoms", "Clusters of 2 atoms on TiN(111), with a full layer of F in the places of the next N, by the metal", "Clusters of 2 Au atoms, by the substrate"], "slab": "The slab was cut from the bulk crystal, with 7 atomic layers, of which 4 are Ti. The lowest 3 are held at the bulk's places. A held layer of O covers its back. Its cell has 108 atoms. The full, ordered layer is an idealised ending.", "method": "Plane-wave PAW DFT, with a dipole correction, a 3×3 k-mesh and 0.15 eV of Gaussian smearing, from which the energies are extrapolated to none. r²SCAN+rVV10 (cutoff 570 eV) chose the structures. RPBE (510 eV) and PBEsol (510 eV) relaxed those again wherever they give a value, with no wider search. All are on r²SCAN+rVV10's lattice. In the DFT code each final energy had a search for lower electronic states with collinear spins, which doesn't try every magnetic order. There is no spin–orbit, zero-point or thermal term, and no vibrations were calculated. The free atom is in each method's lowest state, which needn't be the real atom's.", "search": "The learned potentials PET-MAD-S v1.6.0 and PET-OMat-S v1.0.0 (with D3) and a third one relaxed 350 random, grown and altered starts, and any that split or came within 4.3 Å of its periodic image was dropped. r²SCAN+rVV10 at 450 eV on a 2×2 k-mesh shifted off Γ began to relax 12 of their low structures, and went on with 8, of which 4 had the full settings. A potential also chose some of the relaxations' steps, but every structure here ends on DFT's own forces (at most 0.06 eV/Å, or 0.08 in the other relaxed methods).", "definitions": "A cluster is heaped if an atom sits on top of others, or stands over 1.2 Å above one and clearly further from the slab, so an upright one counts. Any other is called flat, and can be tilted, puckered or even three-dimensional. Either may be a saddle. One under which a bond of the slab has parted counts apart, as reacted. Reactions, alloying and defects weren't searched for. But for their difference, the energies are of the lower of flat and heaped, and a positive binding is a gain.", "known_errors": "This method missed our own marks against measurements. In r²SCAN+rVV10, dimers' binding on metals had a median error of 47% (0.09 eV; always guessing the measured median gives 34%), too strong in 6 of 14, with the right sign in 10 of 11 changes over 0.1 eV. Lone atoms' binding, nearly all on metals, had a median error of 26% (0.53 eV; always guessing the measured median gives 15%), too strong in 21 of 26, with the right sign in 48 of 62 changes over 0.1 eV. Whether the flat cluster of six is the lower gave the observed wetting in 50 of 59 pairs, and wrongly said 'wets' in 9 and 'does not wet' in 0, while guessing that metals alone are wetted gets 50. No nitride, silica or passivated face was among these. A search of twice the effort from another seed, on 25 random pairs of this sort, ended over 0.1 eV lower for 8 of 129 structures and as much higher for 1 (by at most 1.2 eV, or 11% of that one's binding against free atoms). It found 6 forms that the first hadn't, and missed 3. With a denser mesh (and a metal one layer thicker) or a wider sheet, the binding per atom of 12 clusters of four against free atoms moved by at most 0.09 eV (2%). Heaped less flat moved by at most 0.11 eV (10% of its mean size), but for one case whose new search missed the lowest heap, by 2.0 eV.", "doubts": ["Some of these results are doubtful; see the notes after them."], "energies_eV": {"heaped less flat, for the whole cluster (positive if flat is lower)": {"r²SCAN+rVV10": -0.1, "RPBE": -0.01}, "binding per atom, against lone adatoms": {"r²SCAN+rVV10": 0.97, "RPBE": 0.99, "PBEsol": 1.1}, "binding of the last atom, against a lone adatom": {"r²SCAN+rVV10": 1.95, "RPBE": 1.99, "PBEsol": 2.19}, "energy per atom over the bulk metal": {"r²SCAN+rVV10": 2.33, "RPBE": 1.4, "PBEsol": 2.3}, "binding per atom, against free atoms": {"r²SCAN+rVV10": 1.49, "RPBE": 1.06, "PBEsol": 1.43}}, "agreement_on_the_sign": {"heaped less flat, for the whole cluster (positive if flat is lower)": "too close to tell, as a value is within 0.05 eV of zero", "binding per atom, against lone adatoms": "all 3 methods agree"}, "changes_of_form": ["In PBEsol the flat cluster became heaped."], "structures_in_r²SCAN+rVV10": {"surface_cell_ang": [[10.35, 0.0], [-5.17, 8.96]], "flat": {"shape": "a line", "raised_atoms": 0, "distances_between_neighbours_ang": [2.48], "each_atom's_nearest_in_the_slab_ang": ["F 2.89, F 3.23, F 3.24", "F 3.08, F 3.39, F 3.41"], "heights_over_the_clean_slab's_highest_atom_but_H_ang": [2.55, 2.76], "largest_move_of_a_slab_atom_but_H_ang": 0.04, "bader_charge_e": 0.04, "atoms'_Hirshfeld_moments_muB": [0.0, 0.0], "moment_of_the_cell_muB": 0.0, "work_function_eV": 4.5, "binding_within_the_cluster_lifted_off_and_frozen_eV": 2.47, "binding_of_that_frozen_cluster_to_the_slab_eV": 0.41, "distance_to_its_periodic_image_ang": 7.9, "atoms_from_its_middle_ang": ["Au -0.62 1.07 -0.11", "Au 0.62 -1.07 0.11"], "nearest_slab_atoms_ang": ["F -1.32 2.26 -2.64", "F 1.29 -2.27 -2.65", "F 1.31 0.74 -2.68", "F -1.33 -0.78 -2.68"]}, "heaped": {"shape": "a line", "raised_atoms": 1, "distances_between_neighbours_ang": [2.46], "each_atom's_nearest_in_the_slab_ang": ["F 4.79", "F 2.33"], "heights_over_the_clean_slab's_highest_atom_but_H_ang": [4.71, 2.28], "largest_move_of_a_slab_atom_but_H_ang": 0.06, "bader_charge_e": -0.01, "atoms'_Hirshfeld_moments_muB": [0.0, 0.0], "moment_of_the_cell_muB": 0.0, "work_function_eV": 4.76, "binding_within_the_cluster_lifted_off_and_frozen_eV": 2.47, "binding_of_that_frozen_cluster_to_the_slab_eV": 0.51, "distance_to_its_periodic_image_ang": 10.3, "atoms_from_its_middle_ang": ["Au -0.17 -0.07 1.22", "Au 0.17 0.07 -1.22"], "nearest_slab_atoms_ang": ["F 0.46 0.18 -3.53"]}}, "lone_adatom": {"binding_against_the_free_atom_eV": {"r²SCAN+rVV10": 0.52, "RPBE": 0.06, "PBEsol": 0.33}, "in_r²SCAN+rVV10": {"each_atom's_nearest_in_the_slab_ang": ["Ti 2.65, F 2.74, F 2.74, F 2.74"], "heights_over_the_clean_slab's_highest_atom_but_H_ang": [1.76], "largest_move_of_a_slab_atom_but_H_ang": 0.36, "bader_charge_e": -0.42, "atoms'_Hirshfeld_moments_muB": [0.0], "moment_of_the_cell_muB": 0.5, "work_function_eV": 5.12}}, "free_atom's_unpaired_electrons": {"r²SCAN+rVV10": 1.0, "RPBE": 1.0, "PBEsol": 1.0}, "bulk_metal_cohesive_energy_eV": {"r²SCAN+rVV10": 3.82, "RPBE": 2.46, "PBEsol": 3.73}, "clean_slab_in_r²SCAN+rVV10": {"work_function_eV": 4.28}, "notes_on_the_results": {"doubts": ["The lone adatom is only metastable. A separate search found one that stretches or opens a bond of the surface, and is more strongly bound by 0.71 eV in r²SCAN+rVV10 (58% of its binding)."]}, "run_times": ["relaxations with a learned potential, and not DFT, 6 runs (109 to 110 atoms): 1 to 16 s each on one shared H100.", "search for a cluster's structures on the learned potential PET-MAD-S v1.6.0, 2 runs (109 to 110 atoms): 182 to 678 s each on 8 vCPUs (AMD EPYC).", "search for a cluster's structures on the learned potential PET-OMat-S v1.0.0, 2 runs (109 to 110 atoms): 265 to 480 s each on 8 vCPUs (AMD EPYC, Intel Xeon).", "r²SCAN+rVV10 points of a first look at a cluster (first steps chosen on PET-MAD-S v1.6.0, corrected to them), in the DFT code, 5 runs (109 to 110 atoms): 112 to 267 s each on 8 vCPUs (AMD EPYC 9755, Intel Xeon).", "r²SCAN+rVV10 points of a first look at a cluster (first steps chosen on PET-OMat-S v1.0.0, corrected to them), in the DFT code, 9 runs (109 to 110 atoms): 127 to 284 s each on 8 vCPUs (AMD EPYC 9755, Intel Xeon).", "r²SCAN+rVV10 points of a first look at a cluster, in the DFT code, 5 runs (109 to 110 atoms): 89 to 188 s each on 8 vCPUs (AMD EPYC, AMD EPYC 9755, Intel Xeon).", "r²SCAN+rVV10 points that relax a cluster (first steps chosen on PET-OMat-S v1.0.0, corrected to them), in the DFT code, 3 runs (110 atoms): 127 to 213 s each on 8 vCPUs (Intel Xeon).", "r²SCAN+rVV10 points that relax a cluster, with the search for lower states (first steps chosen on PET-OMat-S v1.0.0, corrected to them), in the DFT code, 2 runs (110 atoms): 511 to 845 s each on 32 vCPUs (AMD EPYC, Intel Xeon).", "r²SCAN+rVV10 points that relax a cluster, with the search for lower states, in the DFT code, 3 runs (109 to 110 atoms): 576 to 872 s each on 32 vCPUs (Intel Xeon).", "RPBE points that relax a cluster, with the search for lower states (first steps chosen on PET-OMat-S v1.0.0, corrected to them), in the DFT code (110 atoms): 271 s on 32 vCPUs (AMD EPYC).", "PBEsol points that relax a cluster, with the search for lower states (first steps chosen on PET-OMat-S v1.0.0, corrected to them), in the DFT code (110 atoms): 378 s on 32 vCPUs (AMD EPYC).", "r²SCAN+rVV10 single points of a cluster lifted off its slab, with the search for lower states, in the DFT code, 2 runs (2 atoms): 50 to 57 s each on 8 vCPUs (AMD EPYC, AMD EPYC 9755).", "RPBE points that relax a cluster, with the search for lower states, in the DFT code, 2 runs (109 to 110 atoms): 268 to 1,075 s each on 32 vCPUs (AMD EPYC).", "PBEsol points that relax a cluster, with the search for lower states, in the DFT code, 2 runs (109 to 110 atoms): 321 to 528 s each on 32 vCPUs (AMD EPYC, Intel Xeon).", "r²SCAN+rVV10 relaxation of a clean slab (108 atoms): 663 s on 16 vCPUs (AMD EPYC).", "test of whether clusters break a slab's bonds, on the learned potential PET-MAD-S v1.6.0 (112 atoms): 200 s on 4 vCPUs (AMD EPYC).", "test of whether clusters break a slab's bonds, on the learned potential PET-OMat-S v1.0.0 (112 atoms): 138 s on 4 vCPUs (AMD EPYC).", "drawing of a cluster's random starts, 14 runs (109 to 114 atoms): 3 to 7 s each on 4 vCPUs (AMD EPYC, Intel Xeon).", "r²SCAN+rVV10 points that relax a cluster (first steps chosen on PET-MAD-S v1.6.0, corrected to them), in the DFT code (109 atoms): 273 s on 8 vCPUs (AMD EPYC 9755).", "r²SCAN+rVV10 points that relax a cluster, with the search for lower states (first steps chosen on PET-MAD-S v1.6.0, corrected to them), in the DFT code, 3 runs (109 atoms): 961 to 2,774 s each on 32 vCPUs (AMD EPYC 9755, Intel Xeon).", "RPBE relaxation of a clean slab, 2 runs (108 atoms): 31 to 391 s each on 16 vCPUs (AMD EPYC).", "RPBE points that relax a cluster, with the search for lower states (first steps chosen on PET-MAD-S v1.6.0, corrected to them), in the DFT code (109 atoms): 1,053 s on 32 vCPUs (Intel Xeon).", "PBEsol relaxation of a clean slab, 2 runs (108 atoms): 29 to 458 s each on 16 vCPUs (AMD EPYC).", "PBEsol points that relax a cluster, with the search for lower states (first steps chosen on PET-MAD-S v1.6.0, corrected to them), in the DFT code (109 atoms): 353 s on 32 vCPUs (AMD EPYC 9755).", "r²SCAN+rVV10 points of a first look at a cluster, in the DFT code, 3 runs (109 atoms): 117 to 126 s each on 16 vCPUs (AMD EPYC).", "r²SCAN+rVV10 points of a first look at a cluster (first steps chosen on PET-MAD-S v1.6.0, corrected to them), in the DFT code, 2 runs (109 atoms): 174 to 276 s each on 16 vCPUs (Intel Xeon).", "r²SCAN+rVV10 points of a first look at a cluster (first steps chosen on PET-OMat-S v1.0.0, corrected to them), in the DFT code, 2 runs (109 atoms): 123 to 150 s each on 16 vCPUs (AMD EPYC, Intel Xeon).", "r²SCAN+rVV10 single point of a clean slab, with the search for lower states, in the DFT code (108 atoms): 564 s on 16 vCPUs (AMD EPYC).", "r²SCAN+rVV10 states of a free atom in the DFT code (1 atoms): 41 s on 8 vCPUs (AMD EPYC).", "r²SCAN+rVV10 relaxation of a bulk metal in the DFT code (1 atoms): 11 s on 8 vCPUs (AMD EPYC).", "RPBE single point of a clean slab, with the search for lower states, in the DFT code (108 atoms): 277 s on 16 vCPUs (AMD EPYC).", "RPBE states of a free atom in the DFT code (1 atoms): 12 s on 8 vCPUs (AMD EPYC).", "RPBE relaxation of a bulk metal in the DFT code (1 atoms): 10 s on 8 vCPUs (AMD EPYC).", "PBEsol single point of a clean slab, with the search for lower states, in the DFT code (108 atoms): 286 s on 16 vCPUs (AMD EPYC).", "PBEsol states of a free atom in the DFT code (1 atoms): 11 s on 8 vCPUs (AMD EPYC).", "PBEsol relaxation of a bulk metal in the DFT code (1 atoms): 8 s on 8 vCPUs (AMD EPYC)."]}